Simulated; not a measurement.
{"formula": "YTa6Cl18", "space_group": "R-3", "property": "magnetic ground state among collinear orders", "method": {"name": "r²SCAN+rVV10", "program": "dft", "known_error": "On insulators without a U in our tests, it told rightly whether a magnet has a net moment or is an antiferromagnet in 124 of 135, missed measured ordered moments by 0.4 μB on average, and gave an order to 9 of 22 that really have none. Its competing phases and elements may have used any of our builds. Put on one zero, their energies agreed within 0.13 meV per atom in nine of ten, but about one magnetic run in fifty ended in another state."}, "notes": ["The moments are spins alone, and a site's is that within a sphere whose radius is about 0.4 of its atom's shortest bond.", "A label such as Cl2 counts that element's sites, in the structure's order.", "The values leave out spin–orbit coupling."], "caution": "Some of these results are doubtful; see the notes after them.", "values": {"magnetic_order": "antiferromagnetic", "kind_of_order_is_decided_in_this_method": false, "net_moment_μB_per_formula_unit": 0.0, "site_moments_μB": {"Ta": [0.06, -0.06], "Cl2": [0.02, -0.02], "Cl3": [0.02, -0.02]}, "list_of_orders": [{"order": "the ground state's order (spins opposed in none of the Ta–Ta pairs at 6.43 Å and all at 7.01 Å)", "energy_meV_per_magnetic_atom": -0.4}, {"order": "spins opposed in 2/3 of the Ta–Ta pairs at 6.43 Å and 2/3 at 7.01 Å", "energy_meV_per_magnetic_atom": -0.3}, {"order": "spins opposed in 2/3 of the Ta–Ta pairs at 6.43 Å and 1/3 at 7.01 Å", "energy_meV_per_magnetic_atom": -0.1}, {"order": "parallel spins", "energy_meV_per_magnetic_atom": 0}]}, "structure": {"cell": {"a": 9.226, "c": 25.247}, "sites": [["Y", "3a", 0, 0, 0], ["Ta", "18f", 0.0402, 0.1984, 0.547], ["Cl", "18f", 0.032, 0.2488, 0.9398], ["Cl", "18f", 0.047, 0.233, 0.3896], ["Cl", "18f", 0.0552, 0.247, 0.1673]], "relaxed_in": "r²SCAN+rVV10", "starting_structure": "a guess, made by putting other elements into another crystal's structure, and relaxing or resizing it with learned potentials"}, "ground_state": {"method": "r²SCAN+rVV10", "program": "dft", "energy_above_hull_meV_per_atom": 0}, "notes_on_the_results": {"notes": ["By their coarse meshes of k-points, the list's energies can be several meV off.", "The magnetic order is undecided, since the lowest states are too close to rank with confidence. One of them has a net moment of 1.0 μB per formula unit, and the values are for another. Spins are parallel out to 6.55 Å, and opposed in all of the Ta–Ta pairs at 7.01 Å and in all at 7.13 Å. Each spin is spread over several atoms or lies between them. The spin density's absolute value adds up to 1.15 μB per formula unit, and the moments within atomic spheres, without their signs, to 0.57. The state that counts as parallel spins has a net moment of 1.00 μB per formula unit.", "This is the lowest state found from six collinear starts. The list's distances and energies, per Ta, are from rougher runs with fewer k-points, on the structure relaxed from parallel spins. With the full k-points, and relaxed only where that promised a gain, this state lies 0.1 meV per Ta below parallel spins. Relaxing this order promised next to no gain, so its structure is the one to which the parallel start relaxed. The gap depends on the order: in r²SCAN+rVV10 and on the same k-points, another state, with a net moment of 1.0 μB per formula unit, has a gap that is 0.06 eV narrower. The list leaves out the starts that lost their opposed spins, or that were compared only on other k-points. On the structure relaxed from parallel spins, this order lies 0.1 meV per Ta below them with the full k-points, and 0.1 below them with a finer mesh.", "The ground state's band edges weren't searched for again with spin–orbit coupling, so its gap with that may be too wide.", "In r²SCAN+rVV10, a gap as narrow as this crystal's is often half the real one, or less."]}}